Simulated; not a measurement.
{"material": "Fd-3m Si(100) on P-3m1 AgBiS₂(10-10)", "family": "junctions of semiconductors and insulators", "design": {"substrate": "AgBiS2", "film": "Si", "fit": 1}, "method": "Our DFT code. r²SCAN+rVV10 with PAW at 480 eV and a dipole correction, on two stoichiometric slabs that meet at one interface, in vacuum. A metal's slab is about 12 Å thick, and another's about 18 to 22 Å, or less in the densest crystals. The learned potential PET-MAD, with D3, thins the strained film, relaxes each slab's far face, and searches the placings of a few stored endings. It moves a magnetic metal, and some other magnets, only as a whole, and those thin as a usual metal does. For up to three pairs of endings, DFT then relaxes up to 6 Å on each side of the interface, with the rest of the film rigid, and the same atoms of each slab alone. The values are those of the pair with the highest work of separation less the cost of its two cuts, which is the potential's less what the bare slabs gain in DFT. Band edges are the unstrained bulk crystals' in HSE06, plus spin–orbit shifts from r²SCAN in VASP where an element is as heavy as Cu (in a magnet, only with Se, Br, Te or I). They are lined up by the atoms' potentials in each slab's middle, and followed to the interface along any field there. Where a metal's carriers enter r²SCAN's own bands, they are read just behind the relaxed atoms. The crystals were relaxed once beforehand in VASP's r²SCAN+rVV10, and PET-MAD ranked their faces.", "check_against_measurements": {"summary": "The valence offsets were compared with published measurements on 103 pairs, whatever face was measured, and the conduction offsets on 40, many of them derived from measured gaps. They were 0.91 and 0.93 eV off (root mean square). Half of the valence offsets were within 0.38 eV, but 19 missed by over 1 eV, and the worst by 3.9 eV. Sorted afterwards, those with a face that is said to be made neutral by a partly filled plane, or with a warning of a field, did no better than predicting no change, and those with a gap of over 6 eV were about 1.2 eV off. The work and the dipole are unchecked. About a fifth of the library was added after this comparison: most of its magnets, ordered alloys and semimetals, every crystal of over 24 atoms, and those with Pr, Nd or a noble gas.", "properties": {"valence offset": {"bar": "missed, with a mean error in a change of 0.92 eV, against a bar of 0.35 and 1.76 for predicting no change", "least_change_taken_as_resolved": "0.95 eV"}, "conduction offset": {"bar": "missed, with a mean error in a change of 0.70 eV, against a bar of 0.35 and 1.42 for predicting no change", "least_change_taken_as_resolved": "0.95 eV"}}}, "known_limit": "Our DFT code often warns that a k-mesh, which is shifted off Γ, lacks the crystal's symmetry. For 107 bulk crystals with that warning, the HSE06 gaps were within 0.1 eV of VASP's. Its effect on the slabs is untested.", "no_result": "The band edges of bulk AgBiS₂ couldn't be calculated, so no DFT was run on the interface. The electrons did not reach self-consistency.", "run_times": ["structure search with the learned potential PET-MAD and D3 (179 atoms): 535 s on 16 vCPUs (Intel Xeon).", "r²SCAN+rVV10 potentials and edges of a bulk crystal in our DFT code, 2 runs (2 to 12 atoms): 5 s each on 16 vCPUs (AMD EPYC, Intel Xeon).", "HSE06 band edges of a bulk crystal in our DFT code, 2 runs (2 to 12 atoms): 6 to 21 s each on 16 vCPUs (Intel Xeon).", "a step, with no result: 388 s on 16 vCPUs (AMD EPYC)."]}